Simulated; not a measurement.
{"film": "amorphous In–Zn oxide (In:Zn = 1:1)", "defect": "one H in an oxygen vacancy", "series": "Single H atoms in oxygen vacancies in amorphous In–Zn oxide (In:Zn = 1:1), from site to site", "method": "Plane-wave PAW DFT in our DFT code, at the one k-point (¼, ¼, ¼) and at the film's own fixed lattice. r²SCAN found the structures, with the middle of a smooth cutoff at 330 eV in the searches and then at 540 eV. HSE06, DD-PBE0 and HISS are single points at those structures, at 510 eV. DD-PBE0 has 1/ε∞ = 0.248 of exact exchange, by the film's calculated ε∞, and HISS is a double range-separated hybrid. An even number of electrons was relaxed without spin, and then tested for a lower magnetic state in r²SCAN, but in the hybrids only at saddles with a narrow gap. \"HSE06, relaxed\" is no single point, but has each structure converged again in HSE06. At each charge DFT relaxed starting structures about the site, and for a full shell that stayed there a learned potential proposed more. The lowest form at the site was taken, which needn't be the lowest in the cell. Where hops were searched, it then settled, step by step, into any lower minimum that it reaches with its electrons kept, either over less than 0.2 eV or, if that minimum is no hop away, by a way no higher than its lowest hop. Values are for the settled form unless they say otherwise. Only forms with the H on metal were searched, and a hydroxyl beside trapped electrons may lie lower. Further electrons count as the defect's if a metal within 4.2 Å of the H has a good share of them, so their trap may be a new bond beside it. Some starts at −1 moved metals or an O by 1 to 3 Å to make room for one, and how fast such a form arises is unknown. The learned potential followed up only the first round of those starts, and only where that gave a new or lower form. A hop moves an O or H by over 1.5 Å to another site, or changes what an H is bonded to. It keeps any trapped electrons at every minimum and saddle on its way, and in r²SCAN has a barrier back of at least 0.15 eV. Its barrier is r²SCAN's highest saddle over the start, with no zero-point energy or correction for images. Where it has several, those within 0.1 eV of that one were tested too, and some lower ones, as where its prefactor is large. Its rate adds the waiting time over any of them that lengthens the wait by a quarter or more in some method. An untested one may still be the slowest. A rate is along that one way, and counts no time in any minimum but the start. A hop's end may fall further. A single hop may be undone, so these aren't the activation energies of diffusion. Climbing-image nudged elastic bands (NEBs) ran towards the likeliest neighbouring minima. A saddle was sought at each hump, and any that converged was relaxed down both sides, until saddles, or NEBs with no hump, joined the two ends, or a few rounds had run. The lowest hops found are given, with each sort of end in turn. Rates are from harmonic transition-state theory with quantum modes and no thermal expansion, times Skodje and Truhlar's tunnelling factor for a parabolic barrier. A prefactor is one saddle's rate divided by exp(−barrier/kT), so it includes the zero-point energy, which the barrier leaves out. Every method's rate has r²SCAN's prefactor, in which any other mode within 15 cm⁻¹ of zero counts as 15. The modes are the whole cell's, at the lower cutoff. Structures and charges are r²SCAN's. In, Ga and Zn count as bonded to O within 2.65, 2.35 and 2.5 Å, and to H within 2.45, 2.2 and 2.25. A bond to O is broken or made if it passes that by 0.15 Å on both sides. Coordinates are in Å from the O, the vacant site, the H or the middle of two H.", "film's_making": "The film is modelled by 7 cubic, periodic and stoichiometric cells of 162 atoms, with no surface and no hydrogen of their own. A learned potential cooled each from a melt, at 10 K/ps from 1,900 to 700 K, at no pressure. 5 more of this film's cells were dropped for beginning to crystallise. r²SCAN relaxed the cells to zero pressure, though a cube keeps a shear stress of about 1 GPa, and aged them: it put a vacancy (neutral, and +2) or a proton at each O, or a hydride beside each metal atom, relaxed, undid that and relaxed again, and kept any form that was over 0.04 eV lower with no O–O or metal–metal bond. A wider search can still find lower ones. A sputtered or ALD film isn't made so, and its structure may differ.", "known_errors": "At 34 sites r²SCAN's search was repeated with twice the effort and another seed. Of their 50 lowest barriers, 37 stayed within 0.05 eV. The rest moved by a median of 24%, and three several-fold, mostly as the defect began in another form. At the full cutoff and with opposite finite differences, 12 hops' r²SCAN prefactors moved by 0.08 of a decade (root mean square; 20%), but the harmonic approximation itself wasn't tested. Converged again in cells eight times as large, in r²SCAN at the lower cutoff, 61 barriers moved by 0.10 eV (root mean square; 12% of their mean), and most where the defect rearranges the film widely. Nine more had saddles whose filled level lay over r²SCAN's conduction edge or within 0.3 eV of it, and at least four of those ionised. Even with their electrons kept at the defect, the nine fell by 25% on average (17% in HSE06 at those structures), and two by over 75%. At the same structures, 31 r²SCAN barriers differed in VASP by 0.05 eV (root mean square; 6%). Against the RPA at the same structures, 36 barriers of defects with H were on average 12% lower in r²SCAN, and 7 to 8% in HSE06 and DD-PBE0, while HISS's scattered by 12%. For 24 of bare vacancies, the root mean square difference was 5% in HSE06 and DD-PBE0, 10% in r²SCAN and 14% in HISS.", "lab_check": "We found no measured barrier or rate that is known to be this defect's, so these values are unchecked. Models of films' anneals and transistors' drift that were built on like calculations have missed their tests against measurements.", "cell": {"atoms": "In36 Zn36 O90", "side_Å": 12.77, "film's_density_g/cm³": 6.32}, "site": "cell 2, site 75 (In3Zn), an O that was chosen at random, apart from its cell's others", "charges": [{"charge": "+1", "start": {"vacant_O_site_in_the_perfect_film": {"its_metals_(and_how_many_O_each_has)": "Zn at 1.93 Å (4 O), In at 2.13 Å (6 O), In at 2.25 Å (6 O), In at 2.50 Å (6 O)", "Bader_charge_e": -1.28, "electron's_potential_energy_over_the_mean_at_O_eV": 0.11}, "hydrogen_is": "H on metal", "hydrogen": [{"nearest_O_Å": 2.823, "its_metals": "Zn at 1.69 Å (3 O), In at 1.98 Å (5 O)", "Bader_charge_e": -0.46}]}, "search": "36 relaxations at neighbouring places, 23 NEBs and 31 saddles", "ionising": "It can give electrons to the conduction band, as it becomes a hydroxyl. In r²SCAN the lowest such way found has its top 1.45 eV over the start. That is only an upper bound, and has no rate, since the band lies well over its true edge at this k-point.", "hops": [{"hop": "from H on metal to a hydroxyl", "saddles_on_the_way": 1, "H_moves_Å": [2.33], "film's_change": {"furthest_move": "O by 0.55 Å", "move_over_0.5_Å": "1 O", "bonds_broken": "1 In–O"}, "saddle": {"its_unstable_mode_moves_most": "H", "hydrogen": [{"nearest_O_Å": 1.576, "its_metals": "Zn at 1.78 Å (3 O), In at 1.93 Å (4 O)", "Bader_charge_e": -0.15}], "atoms_within_3.5_Å_of_the_moving_H_xyz": "H 0.00 0.00 0.00; O -1.47 0.13 -0.55; Zn 1.42 0.87 -0.63; In -0.01 -0.27 1.92; O 0.57 2.59 -0.48; In -1.52 -1.52 -1.86; Zn -1.23 2.36 -1.10; O -1.90 0.58 2.35; O -1.07 -2.25 1.91; O 1.69 0.84 -2.56; O 0.80 1.70 2.71; O 1.04 -3.07 -0.70; Zn 0.61 3.03 1.38; In -3.21 0.85 0.71; O 0.04 -1.29 -3.17; Zn 1.67 -1.91 -2.38", "imaginary_wavenumber_cm⁻¹": 1102}, "end": {"hydrogen_is": "a hydroxyl", "hydrogen": [{"nearest_O_Å": 0.973, "next_O_Å": 2.74, "between_those_O_Å": 2.98, "nearest_O's_metals": "In at 2.14 Å (5 O), In at 2.30 Å (6 O)", "Bader_charge_e": 0.49}], "trapped_electrons": {"of_the_highest_filled_level": "In with 4 O has 18% (and gains 0.73 e), Zn with 3 O has 14% (and gains 0.37 e)", "closest_of_those_metals": "In–Zn at 2.89 Å, against 3.23 in the perfect film"}}, "end_over_the_start_eV": {"r²SCAN": -0.13, "HSE06": -0.27, "DD-PBE0": -0.27, "HISS": -0.2, "HSE06, relaxed": -0.29}, "barrier_eV": {"r²SCAN": 1.1, "HSE06": 1.14, "DD-PBE0": 1.15, "HISS": 1.32, "HSE06, relaxed": 1.12}, "barrier's_range_across_methods": {"eV": 0.22, "percent_of_their_mean": 19}, "zero-point_change_eV": -0.04, "rates": {"100 °C": {"prefactor_THz": 45.0, "log10_of_the_rate_per_second": {"r²SCAN": -1.2, "HSE06": -1.8, "DD-PBE0": -1.9, "HISS": -4.1, "HSE06, relaxed": -1.5}, "range_in_decades": 2.9, "H's_rate_over_D's": 2.6}, "250 °C": {"prefactor_THz": 23.0, "log10_of_the_rate_per_second": {"r²SCAN": 2.7, "HSE06": 2.3, "DD-PBE0": 2.3, "HISS": 0.7, "HSE06, relaxed": 2.5}, "range_in_decades": 2.1, "H's_rate_over_D's": 1.9}, "400 °C": {"prefactor_THz": 18.0, "log10_of_the_rate_per_second": {"r²SCAN": 5.0, "HSE06": 4.7, "DD-PBE0": 4.6, "HISS": 3.4, "HSE06, relaxed": 4.8}, "range_in_decades": 1.6, "H's_rate_over_D's": 1.6}}}, {"hop": "from H on metal to a hydroxyl", "saddles_on_the_way": 1, "H_moves_Å": [2.41], "film's_change": {"furthest_move": "In by 0.63 Å", "move_over_0.5_Å": "1 In and 1 Zn", "bonds_broken": "2 In–O"}, "saddle": {"its_unstable_mode_moves_most": "H", "hydrogen": [{"nearest_O_Å": 1.565, "its_metals": "In at 1.89 Å (3 O), Zn at 2.10 Å (3 O)", "Bader_charge_e": -0.09}], "atoms_within_3.5_Å_of_the_moving_H_xyz": "H 0.00 0.00 0.00; O -0.18 1.06 1.13; In -1.43 -1.22 -0.16; Zn 0.35 0.20 -2.06; Zn -0.57 2.42 -0.12; O -0.57 1.85 -1.97; O 2.38 -0.21 1.71; O -0.20 -1.92 2.29; Zn -1.72 1.12 2.28; In 3.06 0.02 -0.24; Zn 1.32 1.22 2.52; O -3.01 -0.21 0.81; Zn 1.68 -2.10 1.60; O 2.30 0.55 -2.08; O -2.56 -0.80 -1.94", "imaginary_wavenumber_cm⁻¹": 1175}, "end": {"hydrogen_is": "a hydroxyl", "hydrogen": [{"nearest_O_Å": 0.972, "next_O_Å": 2.45, "between_those_O_Å": 2.86, "nearest_O's_metals": "Zn at 1.95 Å (4 O), Zn at 1.95 Å (5 O), Zn at 2.21 Å (5 O)", "Bader_charge_e": 0.56}], "trapped_electrons": {"of_the_highest_filled_level": "In with 3 O has 20% (and gains 0.82 e), Zn with 3 O has 14% (and gains 0.33 e)", "closest_of_those_metals": "In–Zn at 2.72 Å, against 3.23 in the perfect film"}}, "end_over_the_start_eV": {"r²SCAN": -0.1, "HSE06": -0.26, "DD-PBE0": -0.25, "HISS": -0.16, "HSE06, relaxed": -0.25}, "barrier_eV": {"r²SCAN": 1.24, "HSE06": 1.24, "DD-PBE0": 1.25, "HISS": 1.41, "HSE06, relaxed": 1.24}, "barrier's_range_across_methods": {"eV": 0.18, "percent_of_their_mean": 14}, "zero-point_change_eV": -0.05, "rates": {"100 °C": {"prefactor_THz": 59.0, "log10_of_the_rate_per_second": {"r²SCAN": -3.0, "HSE06": -3.0, "DD-PBE0": -3.1, "HISS": -5.3, "HSE06, relaxed": -2.9}, "range_in_decades": 2.4, "H's_rate_over_D's": 3.0}, "250 °C": {"prefactor_THz": 27.0, "log10_of_the_rate_per_second": {"r²SCAN": 1.4, "HSE06": 1.5, "DD-PBE0": 1.4, "HISS": -0.2, "HSE06, relaxed": 1.5}, "range_in_decades": 1.7, "H's_rate_over_D's": 2.0}, "400 °C": {"prefactor_THz": 20.0, "log10_of_the_rate_per_second": {"r²SCAN": 4.0, "HSE06": 4.0, "DD-PBE0": 4.0, "HISS": 2.7, "HSE06, relaxed": 4.1}, "range_in_decades": 1.3, "H's_rate_over_D's": 1.7}}}, {"hop": "from H on metal to a hydroxyl", "saddles_on_the_way": 1, "H_moves_Å": [2.2], "film's_change": {"furthest_move": "O by 0.64 Å", "move_over_0.5_Å": "1 O", "bonds_broken": "1 In–O and 1 Zn–O", "bonds_made": "1 In–O"}, "saddle": {"its_unstable_mode_moves_most": "H", "hydrogen": [{"nearest_O_Å": 1.476, "its_metals": "Zn at 2.07 Å (3 O), In at 2.14 Å (5 O)", "Bader_charge_e": -0.07}], "atoms_within_3.5_Å_of_the_moving_H_xyz": "H 0.00 0.00 0.00; O -0.09 -1.37 -0.55; Zn 0.49 1.91 -0.62; In -1.13 0.91 1.58; In 2.09 -1.32 0.24; Zn 0.72 -0.62 -2.39; O -2.38 1.30 -0.33; O 2.45 -0.35 -1.61; O 1.19 -1.72 2.09; In -2.40 -0.28 -1.75; O -2.08 -1.04 1.94; In -1.77 -2.58 0.47; O 0.77 1.94 -2.57; O -0.95 -0.10 -3.18"}, "end": {"hydrogen_is": "a hydroxyl", "hydrogen": [{"nearest_O_Å": 0.973, "next_O_Å": 2.38, "between_those_O_Å": 3.16, "nearest_O's_metals": "In at 2.32 Å (6 O), Zn at 2.38 Å (5 O), In at 2.45 Å (6 O), In at 2.55 Å (6 O)", "Bader_charge_e": 0.53}], "trapped_electrons": {"of_the_highest_filled_level": "In with 4 O has 17% (and gains 0.66 e), Zn with 3 O has 15% (and gains 0.39 e)", "closest_of_those_metals": "In–Zn at 2.81 Å, against 3.23 in the perfect film"}}, "end_over_the_start_eV": {"r²SCAN": 0.39, "HSE06": 0.3, "DD-PBE0": 0.31, "HISS": 0.46, "HSE06, relaxed": 0.3}, "barrier_eV": {"r²SCAN": 1.41, "HSE06": 1.44, "DD-PBE0": 1.45, "HISS": 1.7, "HSE06, relaxed": 1.44}, "barrier's_range_across_methods": {"eV": 0.29, "percent_of_their_mean": 19}, "notes": ["It has no rates, as the start or the saddle has another imaginary mode, or the saddle none."]}]}], "note_on_the_runs": "A run of rough relaxations has up to four, with the time of all and the steps of the longest.", "run_times": ["rough r²SCAN relaxations of a search, in our DFT code, 9 runs (162 atoms): 374 to 571 s each on 8 vCPUs (AMD EPYC).", "rough r²SCAN bands, with their saddles and descents, in our DFT code, 23 runs (162 atoms): 496 to 1,680 s each on 8 vCPUs (AMD EPYC).", "r²SCAN saddle search and single point, in our DFT code, 4 runs (162 atoms): 243 to 459 s each on 8 vCPUs (AMD EPYC).", "single points in HSE06, DD-PBE0, HISS, with the search for lower states, in our DFT code, 6 runs (162 atoms): 42 to 57 s each on one H200.", "HSE06 saddle search and single point, in our DFT code, 3 runs (162 atoms): 30 to 71 s each on one H200.", "r²SCAN relaxation and single point, in our DFT code, 3 runs (162 atoms): 196 to 238 s each on 8 vCPUs (AMD EPYC).", "HSE06 relaxation and single point, in our DFT code, 3 runs (162 atoms): 21 to 26 s each on one H200.", "the whole cell's rough r²SCAN force constants, by finite differences, in our DFT code, 4 runs (162 atoms): 189 to 210 s each on one H200."]}